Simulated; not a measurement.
{"series": "Wet etching by H₃O⁺ (hydrolysis), with 3 further water molecules: M(OH)–OMOH", "what_changes": "the element M", "about": "These values are gathered from the members' own records, and the series may have further members that aren't given here. A pair of members is compared in the methods that have both. The methods disagree on it if two put it in opposite orders, each by more than any stated margin, and it's otherwise too close to tell if one is within that margin. Signs are counted likewise. A percentage is null where the mean size is within the margin. Agreement between methods doesn't show that they're right.", "quantities": [{"quantity": "the free-energy barrier at 25 °C, in kJ/mol, as the largest rise from the separate reactants, their complex or an intermediate", "methods_and_checks": ["Each cluster is a free molecule, whose name gives the bond that breaks after a dash, or as atoms 1 and 2 of its SMILES, and one step's rate isn't a film's etch rate. The functionals' values are def2-TZVPD single points by PySCF 2.15.1, in SMD water unless another continuum is named, on B3LYP-D4's structures, which a learned potential proposed, and with B3LYP-D4's vibrations. Any CCSD(T) is Psi4 1.11's DLPNO, with MP2's correction to the basis limit and ωB97M-V's solvation. The separate reactants are the cluster alone, and the etchant with its waters, each at 1 mol/L but for water, which is pure. Every method's barrier is along the path whose top is the lowest found by ωB97M-V, though it may start from a minimum beside that path, and every method's highest free energy is on that same path, which needn't be the lowest by the other methods. These calculations missed their check against measurements. ωB97M-V's barriers are 13 kJ/mol (17%) off on average for molecules in water, and order 49 of 53 clearly different pairs rightly, but its differences are about as far off as the measured ones are large. Against films' etch rates it's 27 kJ/mol (30%) off for Si, Ge and their compounds, and 44 (54%) too low for metals' oxides. It orders only 24 of 35 clear pairs of films rightly, and wrongly makes nitride faster than silica in dilute HF, and Ge slower than Si in H₂O₂.", "Water's own path also runs in such a bath, so a barrier above water's doesn't mean that this etchant slows the step.", {"for": ["Sn(OH)–OSnOH"], "about": "A metal starts with at most four neighbours here, fewer than it has in many solids, and so may react far more easily than its film. Its levels include its uptake of water, which is taken to be fast, so they aren't like for like with a nonmetal's. It can take up only the case's own few waters, which it shares with any second metal, so it may still have too few."}], "members": [{"member": "Ge(OH)–OGeOH", "note": "Associative.", "PBE0-D3(BJ)": 37.0, "r²SCAN-D4": 36.8, "LC-ωPBE-D3(BJ)": 32.0, "ωB97M-V in C-PCM": 33.9}, {"member": "Sn(OH)–OSnOH", "note": "Hydrolysis. Its record lists a doubt.", "ωB97M-V": 38.3, "PBE0-D3(BJ)": 39.1, "r²SCAN-D4": 37.4, "LC-ωPBE-D3(BJ)": 36.9, "ωB97M-V in C-PCM": 39.8}]}, {"quantity": "the path's highest free energy above the separate reactants at 25 °C, in kJ/mol", "methods_and_checks": ["Each cluster is a free molecule, whose name gives the bond that breaks after a dash, or as atoms 1 and 2 of its SMILES, and one step's rate isn't a film's etch rate. The functionals' values are def2-TZVPD single points by PySCF 2.15.1, in SMD water unless another continuum is named, on B3LYP-D4's structures, which a learned potential proposed, and with B3LYP-D4's vibrations. Any CCSD(T) is Psi4 1.11's DLPNO, with MP2's correction to the basis limit and ωB97M-V's solvation. The separate reactants are the cluster alone, and the etchant with its waters, each at 1 mol/L but for water, which is pure. Every method's barrier is along the path whose top is the lowest found by ωB97M-V, though it may start from a minimum beside that path, and every method's highest free energy is on that same path, which needn't be the lowest by the other methods. These calculations missed their check against measurements. ωB97M-V's barriers are 13 kJ/mol (17%) off on average for molecules in water, and order 49 of 53 clearly different pairs rightly, but its differences are about as far off as the measured ones are large. Against films' etch rates it's 27 kJ/mol (30%) off for Si, Ge and their compounds, and 44 (54%) too low for metals' oxides. It orders only 24 of 35 clear pairs of films rightly, and wrongly makes nitride faster than silica in dilute HF, and Ge slower than Si in H₂O₂.", "Water's own path also runs in such a bath, so a barrier above water's doesn't mean that this etchant slows the step.", {"for": ["Sn(OH)–OSnOH"], "about": "A metal starts with at most four neighbours here, fewer than it has in many solids, and so may react far more easily than its film. Its levels include its uptake of water, which is taken to be fast, so they aren't like for like with a nonmetal's. It can take up only the case's own few waters, which it shares with any second metal, so it may still have too few."}]}]}